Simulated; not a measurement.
{"formula": "Cs4Nb3Si4O17", "space_group": "C2/m", "property": "band gap", "method": {"name": "HSE06, without phonons or spin–orbit coupling", "program": "dft", "known_error": "We have no test on such magnets, and in our tests on 44 magnetic insulators of 3d metals HSE06 missed the measured gap by 0.7 eV on average."}, "notes": ["The least direct gap is taken within one spin.", "HSE06's band edges were sought on its k-mesh, at points where the ground state's bands lie at or near their edges, and where its own levels pointed to a narrower gap. So a place that symmetry doesn't fix is usually taken from those bands, and is only rough.", "An atomic sphere holds only a third to three quarters of a 4d or 5d ion's spin.", "Coordinates of k are in the reciprocal axes of the conventional cell.", "The remaining notes are on the crystal's structure and ground state.", "r²SCAN can choose the wrong magnetic order, or give one to a crystal that really has none."], "caution": "Some of these results are doubtful; see the notes after them.", "structure": {"cell": {"a": 11.019, "b": 7.364, "c": 11.226, "beta": 106.72}, "sites": [["Cs", "4i", 0.3242, 0, 0.482], ["Cs", "4i", 0.3465, 0, 0.0715], ["Nb", "2a", 0, 0, 0], ["Nb", "4i", 0.0503, 0, 0.6831], ["Si", "8j", 0.1568, 0.2906, 0.2319], ["O", "2c", 0, 0, 0.5], ["O", "4i", 0.0822, 0, 0.8696], ["O", "4i", 0.3958, 0, 0.7885], ["O", "8j", 0.0854, 0.1916, 0.3221], ["O", "8j", 0.1204, 0.1926, 0.0971], ["O", "8j", 0.1914, 0.1916, 0.7023]], "relaxed_in": "r²SCAN", "starting_structure": "a guess, made by putting other elements into another crystal's structure, and relaxing or resizing it with learned potentials"}, "values": {"band_gap_eV": 0.82, "gap_type": "indirect", "valence_top_at": "zone-boundary point k = (0, 0, 0.5)", "conduction_bottom_at": "zone-boundary point k = (1, 0, 0)", "least_direct_gap_eV": 0.97, "least_direct_gap_at": "near k = (0, 0.33, 0.5)", "sizes_of_the_largest_moments_within_atomic_spheres_μB": {"Nb": 0.24}}, "ground_state": {"method": "r²SCAN", "program": "dft", "energy_above_hull_meV_per_atom": 7, "band_gap_eV": 0.1, "magnetic_order": "ferromagnetic", "kind_of_order_is_decided_in_this_method": false}, "notes_on_the_results": {"notes": ["Both edges belong to the majority spin.", "HSE06 can hold up moments and open a false gap in a compound of a 4d or 5d metal that is really a metal, as many ruthenates and molybdates are.", "The remaining notes are on the crystal's structure and ground state.", "The crystal's relaxation began in space group Cm with 28 atoms in the primitive cell, and ended within 0.03 Å of the higher symmetry of space group C2/m.", "The magnetic order is undecided, since the lowest states are too close to rank with confidence."]}, "run_times": {"this_property": ["HSE06 single point with band energies, 2 runs (28 atoms, 18 k-points, spin-polarised): 60 s (bands at 8 k-points) and 2.6 min (bands at 7 k-points) on 16 vCPUs.", "PBEsol+U single point (28 atoms, 9 k-points, spin-polarised): 59 s on 4 vCPUs (Intel Xeon).", "HSE06 single point (28 atoms, 18 k-points, spin-polarised): 70 s on 16 vCPUs (Intel Xeon).", "Together these used 80 vCPU-minutes."]}}